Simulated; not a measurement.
{"formula": "LiNb3O8", "space_group": "C2/c", "property": "infrared spectrum", "method": {"name": "r²SCAN, from the harmonic vibrations at Γ and the Born charges", "program": "dft", "known_error": "In our tests of r²SCAN on 200 measured infrared and Raman lines of 41 crystals, half of the frequencies were within 1.6% and nine in ten within 7%, soft ones worst, but no intensity was compared with a measurement."}, "notes": ["By symmetry, the optical modes are 17Ag + 19Bg, seen in Raman spectra alone; and 16Au + 17Bu, seen in infrared spectra alone.", "Only a few kinds of bond are examined in naming a mode's motion, so it may also stretch others.", "The lines are at their harmonic, transverse frequencies. Stability away from Γ wasn't calculated. Intensities are areas, averaged over directions and for a mole of the formula as it's written. A relative one has the largest as 100, and is null where symmetry forbids the line. Brackets give the direction of the field that is absorbed. Only the main shares of the kinetic energy are given.", "The remaining notes are on the crystal's structure and ground state.", "In a wide-gap oxide of Ti, V, Nb, Ta, Mo or W, the gap in r²SCAN is typically 0 to 15% below the measured edge of absorption, by our tests."], "caution": "Some of these results are doubtful; see the notes after them.", "values": {"infrared_active_lines": 33, "strongest_line_cm-1": 569, "its_intensity_km_per_mol": 3626, "total_intensity_km_per_mol": 20784, "highest_polar_longitudinal_frequency_cm-1": 897, "lines": [{"frequency_cm-1": 68, "symmetry": "Bg", "relative_intensity": null, "raman_active": true, "kinetic_energy": "Nb 95%"}, {"frequency_cm-1": 106, "symmetry": "Ag", "relative_intensity": null, "raman_active": true, "kinetic_energy": "Nb 83%"}, {"frequency_cm-1": 120, "symmetry": "Bg", "relative_intensity": null, "raman_active": true, "kinetic_energy": "Nb 78%, O 21%"}, {"frequency_cm-1": 129, "symmetry": "Ag", "relative_intensity": null, "raman_active": true, "kinetic_energy": "Nb 70%, O 30%"}, {"frequency_cm-1": 161, "symmetry": "Ag", "relative_intensity": null, "raman_active": true, "kinetic_energy": "Nb 58%, O 23%, Li 18%"}, {"frequency_cm-1": 161, "symmetry": "Bg", "relative_intensity": null, "raman_active": true, "kinetic_energy": "Nb 63%, O 30%"}, {"frequency_cm-1": 170, "symmetry": "Au (∥ b)", "relative_intensity": 0, "raman_active": false, "kinetic_energy": "Nb 80%, O 17%"}, {"frequency_cm-1": 182, "symmetry": "Bu (⊥ b)", "relative_intensity": 2, "raman_active": false, "kinetic_energy": "Nb 51%, O 43%"}, {"frequency_cm-1": 185, "symmetry": "Bg", "relative_intensity": null, "raman_active": true, "kinetic_energy": "O 90%"}, {"frequency_cm-1": 186, "symmetry": "Ag", "relative_intensity": null, "raman_active": true, "kinetic_energy": "Li 48%, O 29%, Nb 23%"}, {"frequency_cm-1": 188, "symmetry": "Au (∥ b)", "relative_intensity": 4, "raman_active": false, "kinetic_energy": "Li 66%, O 21%"}, {"frequency_cm-1": 195, "symmetry": "Bg", "relative_intensity": null, "raman_active": true, "kinetic_energy": "O 53%, Nb 38%"}, {"frequency_cm-1": 196, "symmetry": "Bu (⊥ b)", "relative_intensity": 22, "raman_active": false, "kinetic_energy": "Nb 55%, O 45%"}, {"frequency_cm-1": 204, "symmetry": "Au (∥ b)", "relative_intensity": 20, "raman_active": false, "kinetic_energy": "O 45%, Nb 35%, Li 19%"}, {"frequency_cm-1": 208, "symmetry": "Au (∥ b)", "relative_intensity": 11, "raman_active": false, "kinetic_energy": "Nb 83%, O 15%"}, {"frequency_cm-1": 210, "symmetry": "Bu (⊥ b)", "relative_intensity": 8, "raman_active": false, "kinetic_energy": "O 70%, Nb 30%"}, {"frequency_cm-1": 214, "symmetry": "Bu (⊥ b)", "relative_intensity": 60, "raman_active": false, "kinetic_energy": "O 73%, Nb 27%"}, {"frequency_cm-1": 216, "symmetry": "Ag", "relative_intensity": null, "raman_active": true, "kinetic_energy": "O 51%, Nb 31%, Li 18%"}, {"frequency_cm-1": 225, "symmetry": "Bg", "relative_intensity": null, "raman_active": true, "kinetic_energy": "Nb 68%, O 27%"}, {"frequency_cm-1": 228, "symmetry": "Bu (⊥ b)", "relative_intensity": 5, "raman_active": false, "kinetic_energy": "O 40%, Nb 38%, Li 22%"}, {"frequency_cm-1": 240, "symmetry": "Bg", "relative_intensity": null, "raman_active": true, "kinetic_energy": "Li 71%, O 17%"}, {"frequency_cm-1": 243, "symmetry": "Bu (⊥ b)", "relative_intensity": 15, "raman_active": false, "kinetic_energy": "Li 57%, O 41%"}, {"frequency_cm-1": 250, "symmetry": "Au (∥ b)", "relative_intensity": 0, "raman_active": false, "kinetic_energy": "O 87%"}, {"frequency_cm-1": 259, "symmetry": "Ag", "relative_intensity": null, "raman_active": true, "kinetic_energy": "O 69%, Nb 29%"}, {"frequency_cm-1": 260, "symmetry": "Bu (⊥ b)", "relative_intensity": 37, "raman_active": false, "kinetic_energy": "O 44%, Nb 43%"}, {"frequency_cm-1": 283, "symmetry": "Ag", "relative_intensity": null, "raman_active": true, "kinetic_energy": "O 87%"}, {"frequency_cm-1": 284, "symmetry": "Au (∥ b)", "relative_intensity": 7, "raman_active": false, "kinetic_energy": "O 91%"}, {"frequency_cm-1": 287, "symmetry": "Bg", "relative_intensity": null, "raman_active": true, "kinetic_energy": "O 68%, Nb 16%, Li 16%"}, {"frequency_cm-1": 292, "symmetry": "Bg", "relative_intensity": null, "raman_active": true, "kinetic_energy": "O 81%"}, {"frequency_cm-1": 309, "symmetry": "Bu (⊥ b)", "relative_intensity": 24, "raman_active": false, "kinetic_energy": "O 83%, Nb 16%"}, {"frequency_cm-1": 313, "symmetry": "Bu (⊥ b)", "relative_intensity": 4, "raman_active": false, "kinetic_energy": "O 79%"}, {"frequency_cm-1": 316, "symmetry": "Au (∥ b)", "relative_intensity": 15, "raman_active": false, "kinetic_energy": "O 70%, Nb 30%"}, {"frequency_cm-1": 331, "symmetry": "Bg", "relative_intensity": null, "raman_active": true, "kinetic_energy": "Li 59%, O 33%"}, {"frequency_cm-1": 339, "symmetry": "Ag", "relative_intensity": null, "raman_active": true, "kinetic_energy": "O 81%, Nb 18%"}, {"frequency_cm-1": 339, "symmetry": "Au (∥ b)", "relative_intensity": 7, "raman_active": false, "kinetic_energy": "O 91%"}, {"frequency_cm-1": 341, "symmetry": "Bu (⊥ b)", "relative_intensity": 4, "raman_active": false, "kinetic_energy": "Li 79%"}, {"frequency_cm-1": 356, "symmetry": "Bg", "relative_intensity": null, "raman_active": true, "kinetic_energy": "O 84%"}, {"frequency_cm-1": 364, "symmetry": "Ag", "relative_intensity": null, "raman_active": true, "kinetic_energy": "O 96%"}, {"frequency_cm-1": 379, "symmetry": "Au (∥ b)", "relative_intensity": 0, "raman_active": false, "kinetic_energy": "O 91%"}, {"frequency_cm-1": 380, "symmetry": "Bg", "relative_intensity": null, "raman_active": true, "kinetic_energy": "O 97%"}, {"frequency_cm-1": 403, "symmetry": "Au (∥ b)", "relative_intensity": 9, "raman_active": false, "kinetic_energy": "O 90%"}, {"frequency_cm-1": 408, "symmetry": "Ag", "relative_intensity": null, "raman_active": true, "kinetic_energy": "O 96%"}, {"frequency_cm-1": 413, "symmetry": "Bg", "relative_intensity": null, "raman_active": true, "kinetic_energy": "O 88%"}, {"frequency_cm-1": 416, "symmetry": "Bg", "relative_intensity": null, "raman_active": true, "kinetic_energy": "O 85%", "motion": "stretches Nb–O"}, {"frequency_cm-1": 420, "symmetry": "Bu (⊥ b)", "relative_intensity": 17, "raman_active": false, "kinetic_energy": "O 85%"}, {"frequency_cm-1": 429, "symmetry": "Ag", "relative_intensity": null, "raman_active": true, "kinetic_energy": "O 86%"}, {"frequency_cm-1": 430, "symmetry": "Bu (⊥ b)", "relative_intensity": 17, "raman_active": false, "kinetic_energy": "O 88%", "motion": "stretches Nb–O"}, {"frequency_cm-1": 451, "symmetry": "Au (∥ b)", "relative_intensity": 36, "raman_active": false, "kinetic_energy": "O 84%"}, {"frequency_cm-1": 452, "symmetry": "Ag", "relative_intensity": null, "raman_active": true, "kinetic_energy": "O 82%, Nb 16%", "motion": "stretches Nb–O"}, {"frequency_cm-1": 474, "symmetry": "Bu (⊥ b)", "relative_intensity": 3, "raman_active": false, "kinetic_energy": "O 81%, Nb 15%", "motion": "stretches Nb–O"}, {"frequency_cm-1": 484, "symmetry": "Ag", "relative_intensity": null, "raman_active": true, "kinetic_energy": "O 97%", "motion": "stretches Nb–O"}, {"frequency_cm-1": 499, "symmetry": "Bg", "relative_intensity": null, "raman_active": true, "kinetic_energy": "O 62%, Nb 33%", "motion": "stretches Nb–O"}, {"frequency_cm-1": 523, "symmetry": "Au (∥ b)", "relative_intensity": 6, "raman_active": false, "kinetic_energy": "O 89%"}, {"frequency_cm-1": 544, "symmetry": "Bg", "relative_intensity": null, "raman_active": true, "kinetic_energy": "O 91%", "motion": "stretches Nb–O"}, {"frequency_cm-1": 557, "symmetry": "Ag", "relative_intensity": null, "raman_active": true, "kinetic_energy": "O 96%", "motion": "stretches Nb–O"}, {"frequency_cm-1": 560, "symmetry": "Bu (⊥ b)", "relative_intensity": 84, "raman_active": false, "kinetic_energy": "O 92%", "motion": "stretches Nb–O"}, {"frequency_cm-1": 569, "symmetry": "Bu (⊥ b)", "relative_intensity": 100, "raman_active": false, "kinetic_energy": "O 83%", "motion": "stretches Nb–O"}, {"frequency_cm-1": 576, "symmetry": "Au (∥ b)", "relative_intensity": 0, "raman_active": false, "kinetic_energy": "O 94%", "motion": "stretches Nb–O"}, {"frequency_cm-1": 615, "symmetry": "Bg", "relative_intensity": null, "raman_active": true, "kinetic_energy": "O 92%", "motion": "stretches Nb–O"}, {"frequency_cm-1": 629, "symmetry": "Au (∥ b)", "relative_intensity": 46, "raman_active": false, "kinetic_energy": "O 92%", "motion": "stretches Nb–O"}, {"frequency_cm-1": 636, "symmetry": "Bu (⊥ b)", "relative_intensity": 6, "raman_active": false, "kinetic_energy": "O 85%", "motion": "stretches Nb–O"}, {"frequency_cm-1": 643, "symmetry": "Ag", "relative_intensity": null, "raman_active": true, "kinetic_energy": "O 86%", "motion": "stretches Nb–O"}, {"frequency_cm-1": 679, "symmetry": "Ag", "relative_intensity": null, "raman_active": true, "kinetic_energy": "O 82%, Nb 17%", "motion": "stretches Nb–O"}, {"frequency_cm-1": 710, "symmetry": "Bg", "relative_intensity": null, "raman_active": true, "kinetic_energy": "O 79%, Nb 20%", "motion": "stretches Nb–O"}, {"frequency_cm-1": 820, "symmetry": "Bg", "relative_intensity": null, "raman_active": true, "kinetic_energy": "O 97%", "motion": "stretches Nb–O"}, {"frequency_cm-1": 823, "symmetry": "Au (∥ b)", "relative_intensity": 3, "raman_active": false, "kinetic_energy": "O 98%", "motion": "stretches Nb–O"}, {"frequency_cm-1": 854, "symmetry": "Bu (⊥ b)", "relative_intensity": 0, "raman_active": false, "kinetic_energy": "O 92%", "motion": "stretches Nb–O"}, {"frequency_cm-1": 880, "symmetry": "Au (∥ b)", "relative_intensity": 2, "raman_active": false, "kinetic_energy": "O 93%", "motion": "stretches Nb–O"}, {"frequency_cm-1": 891, "symmetry": "Ag", "relative_intensity": null, "raman_active": true, "kinetic_energy": "O 96%", "motion": "stretches Nb–O"}]}, "structure": {"cell": {"a": 9.47, "b": 11.601, "c": 5.021, "beta": 90.96}, "sites": [["Li", "4e", 0, 0.1607, 0.25], ["Nb", "4e", 0, 0.6622, 0.25], ["Nb", "8f", 0.237, 0.0908, 0.7494], ["O", "8f", 0.1154, 0.197, 0.6016], ["O", "8f", 0.1182, 0.3202, 0.074], ["O", "8f", 0.1311, 0.4363, 0.5779], ["O", "8f", 0.1469, 0.0493, 0.0656]], "relaxed_in": "r²SCAN", "starting_structure": "a guess, made by putting other elements into another crystal's structure, and relaxing or resizing it with learned potentials"}, "ground_state": {"method": "r²SCAN", "program": "dft", "energy_above_hull_meV_per_atom": 0, "magnetic_order": "none"}, "notes_on_the_results": {"notes": ["The second strongest line, at 560 cm⁻¹, is 84% as strong as the strongest, so a small error could make them change places.", "The Born charges, as means over directions and each element's atoms, are 1.35 for Li, 6.75 for Nb and −2.70 for O. A line's dipole needn't follow from the mean Born charges, since their principal values run from 5.49 to 8.68 for Nb and from −5.77 to −1.09 for O."]}, "run_times": {"this_property": ["r²SCAN DFPT Γ-point phonons, permittivity and Born charges with their ground state (24 atoms, 36 k-points, further k-points of its own for the field's response): 47 s on 16 vCPUs (AMD EPYC)."]}}